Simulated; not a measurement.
{"series": "Competing phases: perovskite CaTiO₃ with 1 M for Ca and 1 Zr for Ti in 8 formula units, with its cations in a quasi-random order, stress-free", "what_changes": "M", "about": "These values are gathered from the members' own records, and the series may have further members that aren't given here. A pair of members is compared in the methods that have both. The methods disagree on it if two put it in opposite orders, each by more than any stated margin, and it's otherwise too close to tell if one is within that margin. Signs are counted likewise. A percentage is null where the mean size is within the margin. Agreement between methods doesn't show that they're right.", "quantities": [{"quantity": "its energy over the compounds into which it could split, in meV per formula unit", "methods_and_checks": ["DFT in VASP at 0 K, in small ordered cells, from structures that the learned potential PET-MAD proposed. Each functional has its own relaxations, but for HSE06, which is on the r²SCAN+rVV10 structures. For such cells it has no check against measurements. A doped cell is one arrangement in one shape of cell, either of which can decide the sign of a change."], "members": [{"member": "Ba", "r²SCAN+rVV10": 147.2, "PBEsol": 123.3, "LDA": 145.2, "HSE06": 130.0}, {"member": "Sr", "r²SCAN+rVV10": 64.7, "PBEsol": 58.4, "LDA": 65.0, "HSE06": 59.0}], "agreement": {"margin": 1.5, "all methods": {"on_each_member's_sign": {"agree": 2, "disagree": 0}, "on_each_pair's_order": {"agree": 1, "disagree": 0}}, "PBEsol against r²SCAN+rVV10": {"on_each_member's_sign": {"agree": 2, "disagree": 0}, "on_each_pair's_order": {"agree": 1, "disagree": 0}, "mean_difference": -15.1, "mean_absolute_difference_as_percent_of_the_mean_size": 14.3, "mean_absolute_difference_in_changes_between_members_as_percent_of_their_mean_size": 21.3}, "LDA against r²SCAN+rVV10": {"on_each_member's_sign": {"agree": 2, "disagree": 0}, "on_each_pair's_order": {"agree": 1, "disagree": 0}, "mean_difference": -0.85, "mean_absolute_difference_as_percent_of_the_mean_size": 1.1, "mean_absolute_difference_in_changes_between_members_as_percent_of_their_mean_size": 2.8}, "HSE06 against r²SCAN+rVV10": {"on_each_member's_sign": {"agree": 2, "disagree": 0}, "on_each_pair's_order": {"agree": 1, "disagree": 0}, "mean_difference": -11.4, "mean_absolute_difference_as_percent_of_the_mean_size": 10.8, "mean_absolute_difference_in_changes_between_members_as_percent_of_their_mean_size": 13.9}}}]}